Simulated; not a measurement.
{"material": "amorphous Ge₃₀As₁₀Se₆₀", "family": "chalcogenide glasses", "design": {"Ge": 30, "As": 10, "Sb": 0, "Si": 0, "Ga": 0, "chalcogens": {"Se": 100}}, "nominal_atomic_percent": {"Ge": 30, "As": 10, "Se": 60.0}, "method": "One small cell of this glass, which a learned potential quenched from the melt. r²SCAN-D3 in the DFT code relaxed the atoms without spin, in a cell whose volume the potential had set, and HSE06 was run on the result. A gap lies between a cell's highest filled and lowest empty levels at Γ. The gap without tail states leaves about four orbitals per hundred atoms out of each band. The formation energy is from the elements' crystals, with no correction. The quench is many orders of magnitude faster than any real melt's, and the glass has no hydrogen or pores, so a deposited film may be denser or lighter. This composition may crystallise or unmix when it is really melted. In tests r²SCAN-D3 lowered the potential's resting cells by 20 to 75 meV/atom, so the potential's structures are approximate.", "check_against_measurements": "None of these values has been checked against measurements.", "atoms_in_the_cell": {"As": 8, "Ge": 24, "Se": 48}, "shows_crystalline_order": false, "formation_energy_ev_per_atom": -0.141, "r2scan_gap_ev": 0.868, "r2scan_gap_without_tail_states_ev": 1.715, "hse06_gap_ev": 1.205, "hse06_gap_without_tail_states_ev": 2.209, "relaxation": {"converged": true, "steps": 25, "energy_change_ev": -3.59, "largest_force_left_ev_per_angstrom": 0.045}, "structure_from_the_learned_potential": {"cubic_cell_side_angstrom": 13.438, "positions_angstrom": {"As": [[11.347, 4.513, 5.184], [2.134, 9.319, 12.281], [2.095, 1.406, 5.53], [1.893, 6.451, 10.037], [8.852, 6.564, 9.841], [4.745, 2.838, 1.573], [9.862, 0.627, 13.425], [3.392, 4.779, 2.484]], "Ge": [[3.448, 10.195, 3.091], [12.235, 7.575, 11.279], [6.746, 5.63, 12.87], [8.06, 0.281, 10.573], [9.854, 12.2, 7.772], [0.871, 4.269, 2.423], [7.516, 12.477, 6.893], [11.165, 0.697, 6.674], [9.351, 7.096, 5.15], [1.461, 13.288, 10.502], [8.93, 8.652, 12.684], [12.345, 2.32, 1.019], [1.211, 9.902, 8.946], [0.691, 11.659, 4.93], [2.208, 3.481, 8.069], [11.299, 6.567, 2.263], [4.538, 0.372, 11.302], [2.729, 3.002, 12.131], [4.246, 7.002, 1.665], [11.582, 9.959, 5.36], [6.299, 9.633, 5.773], [5.17, 3.274, 5.383], [6.765, 9.801, 2.183], [8.354, 2.293, 7.074]], "Se": [[4.881, 2.679, 10.956], [7.121, 4.204, 6.433], [1.461, 12.889, 6.802], [6.838, 3.901, 1.086], [0.503, 10.794, 11.21], [13.121, 4.466, 0.319], [2.032, 12.118, 3.049], [1.167, 2.828, 10.116], [10.473, 9.894, 7.438], [0.564, 3.009, 6.444], [2.611, 0.396, 12.76], [11.065, 9.465, 12.0], [10.401, 2.6, 8.182], [6.855, 0.979, 8.553], [9.496, 5.192, 3.61], [10.927, 6.314, 6.728], [7.466, 10.973, 4.212], [3.965, 1.99, 7.162], [7.235, 7.458, 6.191], [5.503, 1.738, 3.609], [8.734, 6.618, 0.396], [10.1, 2.335, 1.72], [4.888, 10.945, 1.362], [2.99, 5.715, 8.001], [2.313, 8.31, 2.17], [9.785, 12.163, 10.154], [3.938, 9.53, 5.332], [3.604, 12.656, 9.483], [11.825, 12.141, 4.405], [12.233, 0.626, 12.825], [6.275, 7.548, 2.805], [6.333, 10.641, 7.919], [6.477, 12.709, 12.069], [9.127, 1.073, 5.2], [7.194, 4.98, 10.604], [10.356, 8.702, 3.657], [7.693, 8.546, 10.686], [4.714, 6.901, 12.777], [3.152, 8.592, 10.121], [13.321, 7.645, 9.075], [0.677, 7.418, 12.784], [0.424, 1.951, 2.803], [10.804, 5.683, 11.11], [3.755, 5.12, 4.827], [13.151, 5.8, 4.004], [9.037, 2.114, 11.703], [0.442, 9.346, 5.48], [8.47, 10.475, 0.673]]}}, "structure_relaxed_by_dft": {"cubic_cell_side_angstrom": 13.438, "positions_angstrom": {"As": [[11.055, 4.296, 5.384], [2.365, 8.92, 12.364], [2.348, 0.964, 5.138], [1.725, 6.788, 9.46], [8.953, 6.997, 9.767], [5.26, 3.011, 0.991], [9.849, 0.373, 13.189], [3.593, 4.528, 2.089]], "Ge": [[3.335, 9.954, 2.978], [12.354, 7.899, 11.264], [7.178, 5.891, 12.843], [7.979, 0.303, 10.55], [9.867, 12.183, 7.951], [0.929, 3.588, 3.857], [7.528, 12.184, 7.061], [11.262, 0.629, 6.77], [9.089, 6.978, 5.201], [1.151, 0.899, 10.353], [9.202, 9.023, 12.837], [11.808, 2.129, 1.587], [1.544, 10.505, 9.429], [0.467, 11.353, 4.736], [2.979, 3.753, 7.864], [11.554, 6.129, 2.343], [4.399, 0.818, 10.999], [2.893, 3.662, 11.837], [4.525, 6.77, 1.588], [11.35, 9.826, 5.599], [6.099, 9.662, 5.858], [5.461, 2.763, 4.827], [6.819, 9.88, 2.427], [8.438, 2.156, 7.064]], "Se": [[5.036, 3.055, 10.659], [7.044, 3.891, 6.237], [1.562, 12.566, 6.452], [7.325, 4.192, 1.032], [1.109, 10.873, 11.841], [12.259, 4.301, 0.833], [1.533, 11.503, 2.649], [1.332, 3.444, 9.819], [10.354, 9.802, 7.718], [1.122, 2.746, 6.314], [2.57, 1.144, 12.543], [11.463, 9.712, 12.501], [10.335, 2.588, 8.297], [6.864, 0.809, 8.452], [9.456, 5.06, 3.627], [10.268, 5.964, 6.973], [7.282, 11.268, 4.572], [4.501, 1.078, 6.211], [7.053, 7.447, 6.295], [5.773, 1.561, 2.79], [9.001, 6.967, 0.515], [9.555, 1.474, 1.862], [4.861, 10.865, 1.452], [2.416, 6.213, 7.318], [2.477, 7.892, 2.123], [9.733, 12.177, 10.352], [3.765, 9.618, 5.296], [3.154, 13.328, 9.226], [11.589, 11.924, 4.509], [12.253, 0.699, 13.17], [6.296, 7.545, 2.94], [6.103, 10.507, 8.07], [6.105, 12.745, 11.698], [9.225, 0.914, 5.268], [7.532, 5.234, 10.576], [10.087, 8.69, 3.942], [7.99, 8.936, 10.831], [5.077, 7.008, 12.718], [3.29, 8.655, 10.001], [13.246, 8.372, 9.065], [0.739, 7.111, 12.581], [12.702, 1.72, 3.719], [10.869, 6.099, 10.974], [4.245, 4.747, 4.396], [12.93, 5.588, 4.523], [8.826, 2.097, 11.821], [0.219, 9.159, 5.599], [8.447, 10.753, 0.801]]}}, "run_times": ["a learned potential's quench at 0.5 K/ps in LAMMPS, 4 melts to a run, 4 runs (400 atoms): 6,588 to 7,970 s each on 4 vCPUs (AMD EPYC).", "a learned potential's quench of 6 small cells in LAMMPS (80 atoms): 235 s on 4 vCPUs (AMD EPYC).", "r²SCAN-D3 relaxation, 6 runs (80 atoms): 114 to 341 s each on 16 vCPUs (AMD EPYC).", "r²SCAN-D3 single point, 6 runs (80 atoms): 14 to 31 s each on 16 vCPUs (AMD EPYC, Intel Xeon).", "HSE06 single point, 6 runs (80 atoms): 30 to 87 s each on 16 vCPUs (AMD EPYC, Intel Xeon)."]}